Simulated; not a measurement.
{"formula": "PbTiV2O8", "space_group": "Cc", "property": "Bader charges", "method": {"name": "r²SCAN, with Bader's analysis of the density", "program": "our DFT code", "known_error": "In our tests on over 100 crystals, our DFT code's and VASP's mean charges of an element differed by 0.01 e in the median, and by about 0.3 e at most, in perchlorates, where our DFT code's match a calculation with all the electrons."}, "notes": ["Sites are numbered by element in the order of the structure's list, and are given only where an element's atoms differ by 0.05 e or more.", "A Bader charge is not an oxidation state: in a salt it's usually smaller, and in an alloy it also counts how the atoms share the space.", "Our own script averages the atoms' charges, and gives any maximum of the density on a bond between two like atoms of a non-metal or metalloid to those atoms.", "The values leave out spin–orbit coupling.", "The remaining notes are on the crystal's structure and ground state.", "In our tests on thirteen oxides of pentavalent V, the gap in r²SCAN was from 13% narrower than the measured one to 30% wider, and more often wider."], "structure": {"cell": {"a": 16.541, "b": 5.582, "c": 8.684, "beta": 119.44}, "sites": [["Pb", "4a", 0, 0.1725, 0], ["Ti", "4a", 0.247, 0.2508, 0.2207], ["V", "4a", 0.1392, 0.2701, 0.4823], ["V", "4a", 0.3542, 0.2319, 0.9609], ["O", "4a", 0.0345, 0.2275, 0.3094], ["O", "4a", 0.1384, 0.4546, 0.079], ["O", "4a", 0.1613, 0.0272, 0.6266], ["O", "4a", 0.2177, 0.2733, 0.4123], ["O", "4a", 0.2775, 0.227, 0.0387], ["O", "4a", 0.327, 0.4676, 0.8123], ["O", "4a", 0.3538, 0.048, 0.3704], ["O", "4a", 0.4606, 0.2877, 0.1206]], "relaxed_in": "r²SCAN", "starting_structure": "a guess, made by putting other elements into another crystal's structure, and relaxing or resizing it with learned potentials"}, "values": {"mean_charges_e": {"Pb": 1.56, "Ti": 2.41, "V": 2.27, "O": -1.06}, "charges_of_unlike_sites_e": {"O1": -0.99, "O2": -1.13, "O3": -1.13, "O4": -1.02, "O5": -1.03, "O6": -1.11, "O7": -1.12, "O8": -0.97}, "mean_basin_volumes_Å3": {"Pb": 22.1, "Ti": 6.8, "V": 7.6, "O": 16.1}}, "ground_state": {"method": "r²SCAN", "program": "our DFT code", "energy_above_hull_meV_per_atom": 0, "magnetic_order": "none"}, "run_times": {"this_property": ["Our DFT code, r²SCAN single point with Bader charges (24 atoms, 120 k-points): 38 s on 16 vCPUs (Intel Xeon)."]}}